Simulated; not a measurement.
{"material": "I4/mmm Ba₂ZrO₄(001) on F-43m GaAs(110)", "family": "junctions of semiconductors and insulators", "design": {"substrate": "GaAs", "film": "Ba2ZrO4", "fit": 1}, "method": "One abrupt interface between two stoichiometric slabs in vacuum, at 0 K, with the film strained to the substrate. Indices are on the axes of each space group's standard setting. Each crystal was relaxed beforehand in r²SCAN+rVV10 in VASP. The learned potential PET-MAD ranked its faces and endings, and with D3 chose the arrangement, and but for magnetic metals and some other magnets set the film's thinning and inner displacements and each slab's far face, which DFT holds as they are. r²SCAN+rVV10 in our DFT code (PAW, 480 eV, dipole correction) relaxed up to 6 Å on each side of the interface, and the same atoms of each slab alone, for up to three pairs of endings. The values are those of the pair with the highest work of separation less the cost of its two cuts, which is the potential's less what the bare slabs gain in DFT. Band edges are those of the unstrained bulk crystals in HSE06, plus any spin–orbit shift from r²SCAN in VASP, lined up by the atoms' potentials in each slab's middle, and followed to the interface along any field there.", "check_against_measurements": {"summary": "The valence offsets were compared with published measurements on 103 pairs, whatever face was measured, and the conduction offsets on 40, many of them derived from measured gaps. They were 0.91 and 0.93 eV off (root mean square). Half of the valence offsets were within 0.38 eV, but 19 missed by over 1 eV, and the worst by 3.9 eV. Sorted afterwards, those with a face that is said to be made neutral by a partly filled plane, or with a warning of a field, did no better than predicting no change, and those with a gap of over 6 eV were about 1.2 eV off. The work and the dipole are unchecked. About a fifth of the library was added after this comparison: most of its magnets, ordered alloys and semimetals, every crystal of over 24 atoms, and those with Pr, Nd or a noble gas.", "properties": {"valence offset": {"bar": "missed, with a mean error in a change of 0.92 eV, against a bar of 0.35 and 1.76 for predicting no change", "least_change_taken_as_resolved": "0.95 eV"}, "conduction offset": {"bar": "missed, with a mean error in a change of 0.70 eV, against a bar of 0.35 and 1.42 for predicting no change", "least_change_taken_as_resolved": "0.95 eV"}}}, "known_limit": "Our DFT code often warns that a k-mesh, which is shifted off Γ, lacks the crystal's symmetry. For 107 bulk crystals with that warning, the HSE06 gaps were within 0.1 eV of VASP's. Its effect on the slabs is untested.", "warnings": ["Nothing tests how far the two crystals would react in time, or whether this interface could be grown. Other faces, endings or oxygen contents can give very different values."], "caution": "Some of these results are doubtful; see the notes after them.", "substrate": {"formula": "GaAs", "space_group": "F-43m", "lattice_lengths_A": [5.65, 5.65, 5.65], "face": "(110)", "cells_in_the_ending": 1, "outer_planes_before_relaxing": "GaAs, GaAs at 2.0 Å", "on_the_relaxed_bare_face": "each element's outermost atom lies at a depth of 0.0 Å for As and 0.7 Å for Ga", "hse06_gap_eV": 1.31, "r2scan_rvv10_gap_without_spin_orbit_coupling_eV": 1.02, "spin_orbit_coupling_included": true, "bare_ionisation_energy_eV": 5.17, "bare_electron_affinity_eV": 3.87}, "film": {"formula": "Ba2ZrO4", "space_group": "I4/mmm", "lattice_lengths_A": [4.182, 4.182, 13.431], "face": "(001)", "cells_in_the_ending": 1, "outer_planes_before_relaxing": "BaO, ZrO₂ at 2.1 Å", "on_the_relaxed_bare_face": "each element's outermost atom lies at a depth of 0.0 Å for O, 0.1 Å for Ba and 2.1 Å for Zr", "note": "The lattice lengths are the unstrained crystal's, and the bare levels the strained film's.", "hse06_gap_eV": 4.61, "r2scan_rvv10_gap_without_spin_orbit_coupling_eV": 3.61, "spin_orbit_coupling_included": true, "bare_ionisation_energy_eV": 4.58, "bare_electron_affinity_eV": -0.03}, "fit": "4 cells of Ba₂ZrO₄(001) on 3 of GaAs(110), with [1-10] along [001], in 67.7 Å² and 156 atoms; the film is strained by +1.3% and −4.5% in the plane and +1.4% along its normal", "values": {"valence_offset_eV": -1.92, "conduction_offset_eV": 1.39, "work_of_separation_J_per_m2": 0.56, "shortest_distance_across_A": 1.85, "interface_dipole_eV": -2.51, "alignment": "straddling (type I), with the lower conduction edge in GaAs and the higher valence edge in GaAs"}, "standard_errors": {}, "definitions": {"valence_offset_eV": "The film's valence edge less the substrate's.", "conduction_offset_eV": "The film's conduction edge less the substrate's.", "work_of_separation_J_per_m2": "The energy to part the interface into two relaxed slabs, with the film still strained.", "shortest_distance_across_A": "The shortest distance between an atom of the substrate and one of the film.", "interface_dipole_eV": "How far joining raises the film's levels against the substrate's, from where a common vacuum level puts them."}, "search": ["the learned potential PET-MAD, with D3's dispersion, relaxed 32 placings, and has a work of separation of 0.55 J/m² for this one", "GaAs ends, before relaxing and in one cell of its face, in GaAs, GaAs at 2.0 Å", "Ba₂ZrO₄ ends, before relaxing and in one cell of its face, in BaO, ZrO₂ at 2.1 Å"], "other_endings": [], "bonding": "shortest distance across 1.85 Å (O–Ga, the film's atom first); contacts within 1.17 times their covalent radii and 0.7 Å of both atoms' shortest: O–Ga 1.5 per nm² at 1.85 Å, Ba–As 7.4 per nm² at 3.37–3.88 Å, Ba–Ga 3.0 per nm² at 3.64–3.92 Å", "structure": {"cell_A": [[0.0, 5.65, 0.0], [-11.985, 0.0, 0.0], [0.0, 0.0, 57.6]], "symbols": "Ga As Ga As Ga As Ga As Ga As Ga As Ga As Ga As Ga As Ga As Ga As Ga As Ga As Ga As Ga As Ga As Ga As Ga As Ga As Ga As Ga As Ga As Ga As Ga As Ga As Ga As Ga As Ga As Ga As Ga As Ga As Ga As Ga As Ga As Ga As Ga As O Ba Zr O O Ba O O Ba Zr O O Ba O O Ba Zr O O Ba O O Ba Zr O O Ba O O Ba Zr O O Ba O O Ba Zr O O Ba O O Ba Zr O O Ba O O Ba Zr O O Ba O O Ba Zr O O Ba O O Ba Zr O O Ba O O Ba Zr O O Ba O O Ba Zr O O Ba O", "substrate_atoms": 72, "positions_from_the_learned_potential_A": [[-6.0, 2.42, 7.92], [-8.0, 1.23, 7.25], [-7.99, 0.01, 9.4], [-6.0, 4.25, 9.5], [-5.99, 2.81, 11.5], [-7.99, 1.39, 11.47], [-7.99, 0.0, 13.48], [-5.99, 4.24, 13.48], [-5.99, 2.82, 15.48], [-7.99, 1.41, 15.48], [-7.99, 0.0, 17.48], [-5.99, 4.24, 17.48], [-5.99, 2.82, 19.47], [-7.99, 1.41, 19.47], [-7.99, 0.0, 21.47], [-5.99, 4.24, 21.47], [-5.99, 2.82, 23.47], [-7.99, 1.41, 23.47], [-8.01, 5.62, 25.41], [-5.99, 4.23, 25.45], [-6.0, 2.82, 27.45], [-8.03, 1.46, 27.37], [-8.01, 5.28, 28.87], [-6.0, 4.14, 29.55], [-2.0, 2.42, 7.92], [-4.0, 1.23, 7.25], [-4.0, 0.01, 9.4], [-2.0, 4.25, 9.5], [-2.0, 2.81, 11.5], [-4.0, 1.39, 11.47], [-3.99, 0.0, 13.48], [-2.0, 4.24, 13.48], [-2.0, 2.82, 15.48], [-3.99, 1.41, 15.48], [-3.99, 0.0, 17.48], [-2.0, 4.24, 17.48], [-2.0, 2.82, 19.47], [-3.99, 1.41, 19.47], [-3.99, 0.0, 21.47], [-2.0, 4.24, 21.47], [-2.0, 2.82, 23.47], [-3.99, 1.41, 23.47], [-3.98, 5.63, 25.43], [-1.97, 4.23, 25.47], [-1.93, 2.84, 27.49], [-3.97, 1.46, 27.39], [-3.98, 5.28, 28.92], [-2.05, 4.04, 29.59], [-9.99, 2.42, 7.92], [-0.01, 1.23, 7.25], [-0.0, 0.01, 9.4], [-9.99, 4.25, 9.5], [-9.99, 2.81, 11.5], [-0.0, 1.39, 11.47], [-11.98, 0.0, 13.48], [-9.99, 4.24, 13.48], [-9.99, 2.82, 15.48], [0.0, 1.41, 15.48], [0.0, 0.0, 17.48], [-9.99, 4.24, 17.48], [-9.99, 2.82, 19.47], [-11.98, 1.41, 19.47], [-11.98, 0.0, 21.47], [-9.99, 4.24, 21.47], [-9.99, 2.82, 23.47], [0.0, 1.41, 23.47], [-11.98, 0.05, 25.54], [-10.01, 4.23, 25.48], [-10.07, 2.85, 27.52], [-0.0, 1.36, 27.65], [-0.01, 5.48, 29.73], [-9.93, 4.08, 29.63], [-11.5, 5.46, 50.35], [-11.49, 2.64, 50.26], [-11.5, 5.47, 48.27], [-1.02, 1.22, 48.26], [-10.0, 1.23, 48.26], [-11.5, 2.64, 46.23], [-11.5, 5.47, 46.1], [-11.5, 2.64, 43.59], [-11.5, 5.47, 43.48], [-11.5, 2.64, 41.46], [-10.0, 1.23, 41.45], [-1.01, 1.23, 41.46], [-11.5, 5.47, 39.44], [-11.5, 2.64, 39.32], [-11.39, 5.41, 36.72], [-11.49, 2.63, 36.67], [-11.47, 5.46, 34.74], [-1.02, 1.14, 34.58], [-10.13, 1.28, 34.33], [-11.6, 2.66, 32.35], [-0.03, 0.28, 31.52], [-5.51, 5.46, 50.35], [-5.5, 2.64, 50.26], [-5.51, 5.47, 48.27], [-7.01, 1.22, 48.26], [-4.01, 1.23, 48.26], [-5.51, 2.64, 46.23], [-5.51, 5.47, 46.1], [-5.51, 2.64, 43.59], [-5.51, 5.47, 43.48], [-5.51, 2.64, 41.46], [-4.01, 1.23, 41.45], [-7.0, 1.23, 41.46], [-5.51, 5.47, 39.44], [-5.51, 2.64, 39.32], [-5.53, 5.4, 36.9], [-5.54, 2.66, 36.68], [-5.5, 5.49, 34.71], [-7.07, 1.19, 34.88], [-4.04, 1.29, 34.92], [-5.45, 2.66, 32.55], [-5.52, 5.59, 32.68], [-2.52, 2.64, 50.35], [-2.5, 5.47, 50.26], [-2.51, 2.64, 48.27], [-4.02, 4.05, 48.26], [-1.01, 4.05, 48.26], [-2.51, 5.47, 46.23], [-2.51, 2.64, 46.1], [-2.51, 5.46, 43.59], [-2.51, 2.64, 43.48], [-2.51, 5.46, 41.46], [-1.01, 4.05, 41.45], [-4.01, 4.05, 41.46], [-2.51, 2.64, 39.44], [-2.51, 5.46, 39.32], [-2.26, 2.72, 36.82], [-2.58, 5.48, 36.69], [-2.49, 2.65, 34.63], [-3.94, 4.12, 34.75], [-0.9, 4.03, 34.35], [-2.54, 5.51, 32.53], [-2.73, 2.48, 32.65], [-8.51, 2.64, 50.35], [-8.49, 5.47, 50.26], [-8.5, 2.64, 48.27], [-10.01, 4.05, 48.26], [-7.01, 4.05, 48.26], [-8.5, 5.47, 46.23], [-8.51, 2.64, 46.1], [-8.5, 5.46, 43.59], [-8.5, 2.64, 43.48], [-8.5, 5.46, 41.46], [-7.01, 4.05, 41.45], [-10.0, 4.05, 41.46], [-8.5, 2.64, 39.44], [-8.5, 5.46, 39.32], [-8.76, 2.68, 36.75], [-8.43, 5.45, 36.68], [-8.52, 2.64, 34.52], [-9.97, 4.15, 34.23], [-6.99, 4.03, 34.72], [-8.26, 5.46, 32.49], [-8.13, 2.48, 32.57]], "relaxed_positions_A": [[-6.0, 2.42, 7.92], [-8.0, 1.23, 7.25], [-7.99, 0.01, 9.4], [-6.0, 4.25, 9.5], [-5.99, 2.81, 11.5], [-7.99, 1.39, 11.47], [-7.99, 0.0, 13.48], [-5.99, 4.24, 13.48], [-5.99, 2.82, 15.48], [-7.99, 1.41, 15.48], [-7.99, 0.0, 17.48], [-5.99, 4.24, 17.48], [-5.99, 2.82, 19.47], [-7.99, 1.41, 19.47], [-7.99, 0.0, 21.47], [-5.99, 4.24, 21.47], [-5.99, 2.82, 23.47], [-7.99, 1.41, 23.47], [-8.01, 5.61, 25.42], [-6.0, 4.22, 25.46], [-6.01, 2.79, 27.45], [-8.04, 1.45, 27.37], [-8.03, 5.25, 28.87], [-6.02, 4.11, 29.54], [-2.0, 2.42, 7.92], [-4.0, 1.23, 7.25], [-4.0, 0.01, 9.4], [-2.0, 4.25, 9.5], [-2.0, 2.81, 11.5], [-4.0, 1.39, 11.47], [-3.99, 0.0, 13.48], [-2.0, 4.24, 13.48], [-2.0, 2.82, 15.48], [-3.99, 1.41, 15.48], [-3.99, 0.0, 17.48], [-2.0, 4.24, 17.48], [-2.0, 2.82, 19.47], [-3.99, 1.41, 19.47], [-3.99, 0.0, 21.47], [-2.0, 4.24, 21.47], [-2.0, 2.82, 23.47], [-3.99, 1.41, 23.47], [-3.99, 5.62, 25.43], [-1.97, 4.23, 25.47], [-1.93, 2.83, 27.49], [-3.97, 1.44, 27.4], [-3.99, 5.25, 28.92], [-2.05, 4.02, 29.6], [-9.99, 2.42, 7.92], [-0.01, 1.23, 7.25], [-0.0, 0.01, 9.4], [-9.99, 4.25, 9.5], [-9.99, 2.81, 11.5], [-0.0, 1.39, 11.47], [-11.98, 0.0, 13.48], [-9.99, 4.24, 13.48], [-9.99, 2.82, 15.48], [0.0, 1.41, 15.48], [0.0, 0.0, 17.48], [-9.99, 4.24, 17.48], [-9.99, 2.82, 19.47], [-11.98, 1.41, 19.47], [-11.98, 0.0, 21.47], [-9.99, 4.24, 21.47], [-9.99, 2.82, 23.47], [0.0, 1.41, 23.47], [-11.99, 0.04, 25.53], [-10.02, 4.22, 25.48], [-10.08, 2.84, 27.52], [-0.01, 1.34, 27.66], [-0.02, 5.46, 29.74], [-9.95, 4.06, 29.64], [-11.49, 5.48, 50.37], [-11.48, 2.66, 50.27], [-11.48, 5.48, 48.28], [-1.0, 1.24, 48.28], [-9.99, 1.25, 48.28], [-11.48, 2.66, 46.24], [-11.49, 5.49, 46.12], [-11.48, 2.66, 43.61], [-11.48, 5.49, 43.49], [-11.48, 2.66, 41.47], [-9.99, 1.25, 41.47], [-0.99, 1.24, 41.47], [-11.48, 5.48, 39.45], [-11.48, 2.66, 39.33], [-11.35, 5.44, 36.74], [-11.47, 2.65, 36.67], [-11.45, 5.49, 34.76], [-1.0, 1.17, 34.6], [-10.11, 1.31, 34.34], [-11.68, 2.67, 32.37], [-0.04, 0.27, 31.53], [-5.5, 5.48, 50.37], [-5.48, 2.66, 50.27], [-5.49, 5.48, 48.28], [-7.0, 1.24, 48.28], [-3.99, 1.25, 48.28], [-5.49, 2.66, 46.24], [-5.49, 5.49, 46.12], [-5.49, 2.66, 43.61], [-5.49, 5.49, 43.49], [-5.49, 2.66, 41.47], [-3.99, 1.25, 41.47], [-6.99, 1.24, 41.47], [-5.49, 5.48, 39.45], [-5.49, 2.66, 39.33], [-5.5, 5.44, 36.9], [-5.54, 2.68, 36.68], [-5.49, 5.51, 34.71], [-7.06, 1.2, 34.86], [-4.02, 1.31, 34.88], [-5.43, 2.68, 32.57], [-5.49, 5.6, 32.68], [-2.5, 2.66, 50.37], [-2.49, 5.49, 50.27], [-2.5, 2.66, 48.28], [-4.0, 4.07, 48.28], [-1.0, 4.07, 48.28], [-2.5, 5.49, 46.24], [-2.5, 2.66, 46.12], [-2.49, 5.48, 43.61], [-2.49, 2.66, 43.49], [-2.49, 5.48, 41.47], [-1.0, 4.07, 41.47], [-3.99, 4.07, 41.47], [-2.49, 2.66, 39.45], [-2.49, 5.48, 39.33], [-2.27, 2.72, 36.83], [-2.57, 5.5, 36.7], [-2.48, 2.67, 34.66], [-3.94, 4.13, 34.75], [-0.89, 4.06, 34.43], [-2.56, 5.53, 32.56], [-2.63, 2.54, 32.66], [-8.49, 2.66, 50.37], [-8.48, 5.49, 50.27], [-8.49, 2.66, 48.28], [-9.99, 4.07, 48.28], [-6.99, 4.07, 48.28], [-8.49, 5.49, 46.24], [-8.49, 2.66, 46.12], [-8.49, 5.48, 43.61], [-8.49, 2.66, 43.49], [-8.49, 5.48, 41.47], [-6.99, 4.07, 41.47], [-9.98, 4.07, 41.47], [-8.49, 2.66, 39.45], [-8.49, 5.48, 39.33], [-8.73, 2.69, 36.74], [-8.42, 5.47, 36.68], [-8.51, 2.66, 34.52], [-9.96, 4.18, 34.25], [-6.97, 4.05, 34.73], [-8.26, 5.49, 32.49], [-8.1, 2.51, 32.57]], "largest_force_eV_per_A": 0.064}, "notes_on_the_results": {"warnings": ["The joined cell has rearranged, moving an atom of O in Ba₂ZrO₄ by 1.2 Å, and another search could end elsewhere.", "The crystals have begun to react or mix, and the values include that. These atoms have lost at least half of their shortest bonds to their own crystal, and are bonded to the other: 1 O of Ba₂ZrO₄ (from Zr to Ga)."]}, "run_times": ["structure search with the learned potential PET-MAD and D3 (156 atoms): 354 s on 16 vCPUs (AMD EPYC).", "r²SCAN+rVV10 potentials and edges of a bulk crystal in our DFT code, 2 runs (2 to 7 atoms): 8 to 9 s each on 16 vCPUs (AMD EPYC, Intel Xeon).", "HSE06 band edges of a bulk crystal in our DFT code, 2 runs (2 to 7 atoms): 9 to 11 s each on 16 vCPUs (AMD EPYC, Intel Xeon).", "r²SCAN+rVV10 relaxation of a slab in our DFT code, 3 runs (72 to 156 atoms): 91 to 1,297 s each on 16 vCPUs (AMD EPYC, Intel Xeon).", "r²SCAN+rVV10 single point of a slab in our DFT code, 3 runs (72 to 156 atoms): 43 to 285 s each on 16 vCPUs (AMD EPYC)."]}